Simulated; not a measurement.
{"formula": "Cu3SnP7", "space_group": "P2_1/m", "property": "effective masses", "method": {"name": "r²SCAN without spin–orbit coupling or phonons, as the bare bands' conductivity masses, averaged over each edge's carriers at 300 K", "program": "The DFT code and BoltzTraP2 26.3.1", "known_error": "In our tests against HSE06 with spin–orbit coupling, r²SCAN's mean masses were 8% off for the electrons of 12 semiconductors and 13% off for the holes of nine, which were mostly too light."}, "notes": ["A carrier's mass is the harmonic mean over directions.", "The distance to the next band is the least at one k-point, among the states within 0.1 eV of the edge.", "Coordinates of k are in the reciprocal axes of the conventional cell."], "structure": {"cell": {"a": 6.202, "b": 10.752, "c": 6.148, "beta": 108.74}, "sites": [["Cu", "2e", 0.1811, 0.25, 0.3898], ["Cu", "4f", 0.1888, 0.0935, 0.8153], ["Sn", "2e", 0.5269, 0.25, 0.7888], ["P", "2e", 0.7982, 0.25, 0.2239], ["P", "4f", 0.1961, 0.5882, 0.299], ["P", "4f", 0.3, 0.0942, 0.2075], ["P", "4f", 0.3277, 0.5744, 0.6739]], "relaxed_in": "r²SCAN", "starting_structure": "a guess, made by putting other elements into another crystal's structure, and relaxing or resizing it with learned potentials"}, "values": {"electron_mass_mₑ": 0.32, "electron_masses_by_direction_mₑ": {"along b": 0.22, "at 14° from c": 0.26, "at 14° from the normal to the bc plane": 1.2}, "electron_density_of_states_mass_mₑ": 0.45, "effective_density_of_conduction_states_at_300_K_per_cm3": 7.6e+18, "conduction_bottom_at": "zone-boundary point k = (0.5, 0, −0.5)", "distance_to_the_next_conduction_band_eV": 0.3, "hole_mass_mₑ": 0.57, "hole_masses_by_direction_mₑ": {"along b": 0.31, "at 3° from [10−1]": 0.91, "at 4° from [101]": 1.0}, "hole_density_of_states_mass_mₑ": 1.0, "effective_density_of_valence_states_at_300_K_per_cm3": 2.5e+19, "valence_top_at": "near k = (0.33, 0, −0.52)", "distance_to_the_next_valence_band_eV": 0.24}, "ground_state": {"method": "r²SCAN", "program": "dft", "energy_above_hull_meV_per_atom": 18, "magnetic_order": "none"}, "notes_on_the_results": {"notes": ["The remaining notes are on the crystal's structure and ground state.", "At its size, the gap in r²SCAN is typically 20 to 40% too narrow, by our tests, and can be under half the real one."]}, "run_times": {"this_property": ["r²SCAN single point with band energies, 6 runs (22 atoms, 60 k-points): from 9 s (bands at 50 k-points) to 42 s (bands at 248 k-points) on 16 vCPUs (AMD EPYC), summing to 2.5 min.", "r²SCAN single point with band energies (22 atoms, 60 k-points, bands at 1 k-point): 35 s on 4 vCPUs (Intel Xeon).", "BoltzTraP2, band interpolation and Boltzmann transport (22 atoms, 6 bands, 805 irreducible k-points): 26 s on 4 vCPUs (AMD EPYC).", "Together these used 44 vCPU-minutes."]}}